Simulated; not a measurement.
{"subject": "Diffusion of F as an interstitial along the Σ3 (111)[1-10] symmetric tilt boundary of RhAl (CsCl type)", "series": ["Interstitials diffusing along the Σ3 (111)[1-10] symmetric tilt boundary of RhAl (CsCl type), in which the moving element changes", "Diffusion of F as an interstitial along grain boundaries of RhAl (CsCl type), in which the boundary changes"], "method": "Plane-wave PAW r²SCAN, at a cutoff of 570 eV, with no spin–orbit coupling, zero-point energy, tunnelling or entropy. The periodic cell has 112 sites and one defect, 8.4 Å from its images. Its size is fixed, as are the atoms at its second boundary, 12.4 Å away. The perfect crystal's cell has 128 sites, and meshes that are about as dense. The perfect crystal's lowest form was also relaxed in r²SCAN in a cell of 432 sites. That changes its lowest energy by -0.12 eV in r²SCAN, and the segregation energies count from there. PBEsol and RPBE take r²SCAN's change. The perfect crystal's barriers are still the smaller cell's. A learned potential proposed the defect's forms and the hops between them, some of several atoms at once, within about 4.5 Å of the boundary. An optimiser of ours then relaxed on r²SCAN's forces the forms that might be lowest, and the forms and saddles of the lowest routes, aiming at 0.03 eV/Å, on 6 k-points and with a Gaussian smearing of 0.25 eV. Those runs had no spin. Hops in which atoms pass from site to site in a ring round the cell, or that take an antisite about half its width from the rest of the defect, were left out. Each relaxed hop was traced from end to end, in steps that move no atom by more than about 1 Å, so a short one may have no points but its ends and its top. No frequencies were calculated. Each energy is a single point on 39 k-points, with a search for lower electronic states, extrapolated from a smearing of 0.15 eV. There the program solves a few k-points and interpolates to the rest, and the search's trials take a coarser mesh. The other methods are such single points on r²SCAN's deciding structures, on 39 k-points, scaled to their own volume of RhAl: PBEsol (510 eV, lengths × 0.9977) and RPBE (510 eV, lengths × 1.0142). Lengths, charges and moments are r²SCAN's. A route is a chain of hops that carries F on without end, at least partly along the named direction, and its migration barrier is its highest point over that defect's lowest form. Each migration barrier counts from the lowest state in its own cell, so where the boundary binds the mover it can have a higher one than the crystal and still carry more.", "known_errors": "In random cases without a gap, a second search, twice as hard and on another potential, changed the easiest direction's value by 0.03 eV on average (2% of the mean value), and by over 0.1 eV in 4 of 32, and the other direction's by 0.02 eV on average (1% of the mean value), and by over 0.1 eV in 3 of 32. In tests, mostly of metals' grain boundaries, a new search in a cell of about twice the area changed the easiest direction's value by 0.15 eV on average (8% of the mean value), and by over 0.1 eV in 7 of 12, and the other direction's by 0.13 eV on average (6% of the mean value), and by over 0.1 eV in 3 of 11. One ordered boundary or interface at 0 K isn't a real one, which is more disordered and has many routes. ", "lab_check": "Too few measurements could be compared to pass or fail our migration barriers in conducting compounds. The mean error of r²SCAN was 1.56 eV for 3 loosely measured activation energies of guests in films of TiN (205% of their size, with all of ours too high). Such measurements disagree widely, and a film may have open gaps between its grains.", "clean_boundary": {"method": "r²SCAN", "crystal": "CsCl type", "sigma": 3, "disorientation_deg": 60.0, "energy_J_m2": 1.667, "excess_volume_A": 0.4, "work_of_separation_J_m2": 3.26, "roomiest_hole_radius_A": 2.08, "roomiest_hole_radius_in_the_bulk_A": 1.67, "repeat_in_coincidence_cells": 1, "found_by": "A search of 989 trials on interatomic potentials, ranked by the learned PET-MAD, varied the grains' slide, the boundary's number of atoms and its repeat, at the crystal's composition. r²SCAN relaxed the lowest candidates, and this is the lowest of those that ended soundly, or the simplest that ties with it."}, "in_the_perfect_crystal": [{"defect": "F as an interstitial", "searched": {"PET-MAD": {"starts": 19, "forms": 1, "paths": 7}, "r²SCAN": {"forms": 1, "paths": 1}}, "forms": [{"form": "A", "F": {"neighbours_A": {"Al": [1.77, 1.77]}, "next_atom_beyond_those_A": 2.35, "Voronoi_volume_A3": 9.7, "Bader_charge_e": -1.02}, "over_the_lowest_form_eV": {"r²SCAN": 0.0}}], "main_hops": [{"hop": 1, "between_forms": ["A", "A"], "atoms_that_move_A": [["F", 2.1]], "F_at_the_top": {"neighbours_A": {"Al": [1.74, 2.28, 2.29], "Rh": [2.05, 2.06]}, "next_atom_beyond_those_A": 2.8, "Voronoi_volume_A3": 9.9, "Bader_charge_e": -0.97}, "top_over_its_two_ends_eV": {"r²SCAN": [0.66, 0.66]}, "top_over_the_lowest_form_eV": {"r²SCAN": 0.66}}], "lowest_route_in_any_direction": {"hops_in_a_repeat": 2, "repeat_A": 2.98, "highest_hop": 1, "migration_barrier_eV": {"r²SCAN": 0.66, "PBEsol": 0.5, "RPBE": 0.54}}}], "at_the_boundary": [{"defect": "F as an interstitial", "searched": {"PET-MAD": {"starts": 41, "forms": 5, "paths": 33}, "r²SCAN": {"forms": 1, "paths": 3, "further_tops_looked_at": 1}}, "forms": [{"form": "A", "F": {"height_A": 0.0, "neighbours_A": {"Al": [1.79, 1.79]}, "next_atom_beyond_those_A": 2.5, "Voronoi_volume_A3": 12.0}, "over_the_lowest_form_eV": {"r²SCAN": 0.0}}], "main_hops": [{"hop": 1, "between_forms": ["A", "A"], "atoms_that_move_A": [["F", 1.74]], "F_at_the_top": {"height_A": 0.03, "neighbours_A": {"Al": [1.74, 1.75], "Rh": [2.2]}, "next_atom_beyond_those_A": 2.93, "Voronoi_volume_A3": 12.6}, "top_over_its_two_ends_eV": {"r²SCAN": [0.34, 0.34]}, "top_over_the_lowest_form_eV": {"r²SCAN": 0.34}}, {"hop": 2, "between_forms": ["A", "A"], "atoms_that_move_A": [["F", 2.47]], "F_at_the_top": {"height_A": 1.18, "neighbours_A": {"Al": [1.9, 2.25, 2.27], "Rh": [2.07, 2.15]}, "next_atom_beyond_those_A": 3.06, "Voronoi_volume_A3": 11.6}, "top_over_its_two_ends_eV": {"r²SCAN": [1.07, 1.07]}, "top_over_the_lowest_form_eV": {"r²SCAN": 1.07}}], "lowest_route_along_[1-10]": {"hops_in_a_repeat": 2, "repeat_A": {"[1-10]": 2.11, "[11-2]": 3.65}, "highest_hop": 2, "migration_barrier_eV": {"r²SCAN": 1.07, "PBEsol": 0.9, "RPBE": 0.95}}, "lowest_route_along_[11-2]": {"hops_in_a_repeat": 2, "repeat_A": {"[1-10]": 2.11, "[11-2]": 3.65}, "highest_hop": 2, "migration_barrier_eV": {"r²SCAN": 1.07, "PBEsol": 0.9, "RPBE": 0.95}}}], "result": {"in the perfect crystal": {"migration_barrier_eV": {"r²SCAN": 0.66, "PBEsol": 0.5, "RPBE": 0.54}}, "along [1-10]": {"migration_barrier_eV": {"r²SCAN": 1.07, "PBEsol": 0.9, "RPBE": 0.95}}, "along [11-2]": {"migration_barrier_eV": {"r²SCAN": 1.07, "PBEsol": 0.9, "RPBE": 0.95}}, "segregation_energy_eV_negative_if_bound": {"r²SCAN": -1.99, "PBEsol": -1.92, "RPBE": -1.86}, "easiest_top_over_the_lowest_state_in_the_perfect_crystal_eV": {"r²SCAN": -0.92, "PBEsol": -1.02, "RPBE": -0.91}, "easiest_direction_less_the_perfect_crystal_eV": {"r²SCAN": 0.41, "PBEsol": 0.4, "RPBE": 0.41}, "agreement": "The methods agree on the sign. In r²SCAN, PBEsol and RPBE the migration barrier is higher along the boundary. They span 0.01 eV, or 2% of the largest.", "with_the_segregation_energy_counted": {"about": "That difference plus the segregation energy is the change in the activation energy of the flux that this defect carries, while it's dilute and in equilibrium with the perfect crystal. A strongly bound one soon fills its sites, and then gains less. Another defect may carry more.", "easiest_direction_less_the_perfect_crystal_eV": {"r²SCAN": -1.58, "PBEsol": -1.52, "RPBE": -1.45}, "agreement": "The methods agree on the sign. In r²SCAN, PBEsol and RPBE that flux has a lower activation energy along the boundary. They span 0.13 eV, or 8% of the largest."}, "log10_rates": {"about": "The common logarithm of (kT/h) exp(−E/kT), per second, with that migration barrier as E. The prefactor is assumed, and entropies and correlation are left out, so it may be off by a few powers of ten. It's for a defect that is already there.", "at_100_C": {"easiest direction": {"r²SCAN": -1.6, "PBEsol": 0.7, "RPBE": 0.1, "spread": 2.3}, "perfect crystal": {"r²SCAN": 4.0, "PBEsol": 6.1, "RPBE": 5.6, "spread": 2.1}}, "at_400_C": {"easiest direction": {"r²SCAN": 5.1, "PBEsol": 6.4, "RPBE": 6.0, "spread": 1.3}, "perfect crystal": {"r²SCAN": 8.2, "PBEsol": 9.4, "RPBE": 9.1, "spread": 1.2}}}}, "structures": {"of": "F as an interstitial, at the boundary, relaxed in r²SCAN", "cell_A": [[8.4246, 0.0, 0.0], [4.2123, 7.2959, 0.0], [0.0, 0.0, 24.8671]], "boundary_at_z_A": 12.43, "symbols": "Rh Al Rh Rh Al Rh Al Rh Rh Al Rh Al Rh Rh Al Rh Al Rh Rh Al Al Rh Al Rh Al Rh Al Rh Al Rh Al Rh Al Rh Al Rh Al Rh Al Rh Al Rh Al Al Rh Al Rh Al Rh Al Rh Al Rh Al Rh Al Rh Al Rh Al Rh Al Rh Al Rh Al Al Rh Al Rh Al Rh Al Rh Al Rh Al Rh Al Rh Al Rh Al Rh Al Rh Al Rh Al Al Rh Al Rh Al Rh Al Rh Al Rh Al Rh Al Rh Al Rh Al Rh Al Rh Al Rh Al F", "lowest_form_A": [[2.11, 1.22, 0.0], [0.0, 0.0, 1.22], [4.21, 2.43, 1.93], [4.21, 2.43, 22.93], [0.0, 0.0, 23.64], [4.21, 4.86, 0.0], [2.11, 3.65, 1.22], [6.32, 6.08, 1.93], [6.32, 6.08, 22.93], [2.11, 3.65, 23.64], [6.32, 1.22, 0.0], [4.21, 0.0, 1.22], [8.43, 2.43, 1.93], [8.43, 2.43, 22.93], [4.21, 0.0, 23.64], [8.43, 4.86, 0.0], [6.32, 3.65, 1.22], [10.53, 6.08, 1.93], [10.53, 6.08, 22.93], [6.32, 3.65, 23.64], [2.11, 1.22, 2.7], [0.0, -0.0, 3.66], [4.21, 2.43, 4.47], [2.11, 1.21, 5.33], [-0.0, -0.0, 6.19], [4.22, 2.43, 7.05], [2.1, 1.22, 7.89], [-0.02, -0.02, 8.7], [4.21, 2.43, 9.72], [2.06, 1.24, 10.32], [0.02, -0.0, 11.2], [4.34, 2.8, 12.43], [0.01, -0.0, 13.67], [2.06, 1.24, 14.54], [4.21, 2.43, 15.15], [-0.02, -0.02, 16.16], [2.1, 1.22, 16.98], [4.22, 2.43, 17.82], [-0.0, -0.0, 18.67], [2.11, 1.21, 19.54], [4.21, 2.43, 20.4], [0.0, -0.0, 21.2], [2.11, 1.22, 22.17], [4.21, 4.86, 2.7], [2.11, 3.65, 3.66], [6.32, 6.08, 4.47], [4.21, 4.86, 5.34], [2.11, 3.65, 6.19], [6.32, 6.07, 7.05], [4.22, 4.86, 7.92], [2.11, 3.66, 8.7], [6.31, 6.07, 9.72], [4.19, 4.87, 10.43], [2.11, 3.63, 11.2], [6.06, 5.78, 12.43], [2.11, 3.63, 13.67], [4.19, 4.87, 14.43], [6.31, 6.07, 15.15], [2.11, 3.66, 16.16], [4.21, 4.86, 16.95], [6.32, 6.07, 17.82], [2.11, 3.65, 18.67], [4.21, 4.86, 19.53], [6.32, 6.08, 20.4], [2.11, 3.65, 21.2], [4.21, 4.86, 22.17], [6.32, 1.22, 2.7], [4.21, 0.0, 3.66], [8.42, 2.43, 4.46], [6.32, 1.22, 5.33], [4.21, -0.0, 6.19], [8.42, 2.43, 7.04], [6.32, 1.21, 7.92], [4.22, -0.0, 8.72], [8.43, 2.42, 9.67], [6.33, 1.22, 10.46], [4.39, -0.11, 11.12], [8.47, 2.41, 12.43], [4.39, -0.11, 13.74], [6.33, 1.22, 14.4], [8.43, 2.42, 15.2], [4.21, -0.01, 16.14], [6.32, 1.21, 16.94], [8.42, 2.43, 17.83], [4.21, -0.0, 18.68], [6.32, 1.22, 19.53], [8.42, 2.43, 20.4], [4.21, -0.0, 21.2], [6.32, 1.22, 22.17], [8.42, 4.86, 2.7], [6.32, 3.65, 3.67], [10.53, 6.08, 4.46], [8.42, 4.86, 5.33], [6.32, 3.65, 6.2], [10.52, 6.08, 7.03], [8.43, 4.86, 7.92], [6.32, 3.64, 8.73], [10.56, 6.06, 9.66], [8.43, 4.84, 10.46], [6.35, 3.62, 11.19], [10.55, 6.07, 12.43], [6.35, 3.62, 13.67], [8.43, 4.84, 14.4], [10.56, 6.06, 15.21], [6.32, 3.64, 16.14], [8.42, 4.86, 16.94], [10.52, 6.08, 17.84], [6.32, 3.64, 18.67], [8.42, 4.86, 19.53], [10.53, 6.08, 20.4], [6.32, 3.65, 21.2], [8.42, 4.86, 22.17], [7.56, 7.8, 12.44]], "top_of_the_easiest_route_A": [[2.11, 1.22, 0.0], [0.0, 0.0, 1.22], [4.21, 2.43, 1.93], [4.21, 2.43, 22.93], [0.0, 0.0, 23.64], [4.21, 4.86, 0.0], [2.11, 3.65, 1.22], [6.32, 6.08, 1.93], [6.32, 6.08, 22.93], [2.11, 3.65, 23.64], [6.32, 1.22, 0.0], [4.21, 0.0, 1.22], [8.43, 2.43, 1.93], [8.43, 2.43, 22.93], [4.21, 0.0, 23.64], [8.43, 4.86, 0.0], [6.32, 3.65, 1.22], [10.53, 6.08, 1.93], [10.53, 6.08, 22.93], [6.32, 3.65, 23.64], [2.12, 1.22, 2.7], [0.03, 0.02, 3.66], [4.25, 2.46, 4.46], [2.16, 1.25, 5.33], [0.07, 0.04, 6.19], [4.29, 2.48, 7.03], [2.19, 1.26, 7.92], [0.1, 0.06, 8.71], [4.34, 2.5, 9.59], [2.23, 1.29, 10.45], [0.14, 0.08, 11.2], [4.58, 2.66, 12.01], [-0.15, -0.1, 13.66], [1.77, 1.01, 14.57], [4.15, 2.39, 15.28], [-0.14, -0.09, 16.19], [2.01, 1.15, 17.0], [4.14, 2.38, 17.84], [-0.07, -0.04, 18.68], [2.05, 1.18, 19.54], [4.17, 2.41, 20.41], [-0.03, -0.02, 21.2], [2.09, 1.21, 22.17], [4.22, 4.87, 2.7], [2.14, 3.67, 3.66], [6.36, 6.1, 4.46], [4.26, 4.89, 5.33], [2.17, 3.68, 6.19], [6.4, 6.13, 7.04], [4.3, 4.92, 7.91], [2.2, 3.7, 8.72], [6.43, 6.16, 9.69], [4.33, 4.97, 10.41], [2.26, 3.72, 11.19], [6.4, 6.13, 12.41], [1.95, 3.68, 13.67], [4.13, 4.8, 14.37], [6.21, 5.98, 15.19], [2.02, 3.58, 16.13], [4.12, 4.81, 16.94], [6.25, 6.02, 17.83], [2.04, 3.61, 18.67], [4.16, 4.83, 19.53], [6.28, 6.05, 20.4], [2.08, 3.63, 21.2], [4.2, 4.86, 22.17], [6.33, 1.22, 2.7], [4.24, 0.02, 3.66], [8.47, 2.46, 4.46], [6.37, 1.25, 5.33], [4.28, 0.04, 6.19], [8.51, 2.47, 7.04], [6.42, 1.26, 7.91], [4.31, 0.05, 8.72], [8.55, 2.49, 9.69], [6.47, 1.26, 10.42], [4.35, 0.1, 11.19], [8.51, 2.47, 12.41], [4.17, -0.18, 13.67], [6.22, 1.16, 14.38], [8.29, 2.37, 15.2], [4.12, -0.06, 16.13], [6.23, 1.15, 16.94], [8.34, 2.39, 17.83], [4.15, -0.04, 18.67], [6.26, 1.19, 19.53], [8.38, 2.41, 20.4], [4.18, -0.02, 21.2], [6.3, 1.21, 22.17], [8.44, 4.87, 2.7], [6.35, 3.67, 3.66], [10.57, 6.1, 4.46], [8.48, 4.89, 5.33], [6.39, 3.69, 6.18], [10.6, 6.12, 7.04], [8.52, 4.92, 7.91], [6.43, 3.71, 8.7], [10.65, 6.15, 9.69], [8.55, 4.93, 10.45], [6.53, 3.77, 11.16], [10.55, 6.09, 12.4], [6.27, 3.61, 13.63], [8.33, 4.8, 14.43], [10.46, 6.03, 15.21], [6.23, 3.59, 16.13], [8.35, 4.81, 16.96], [10.45, 6.03, 17.84], [6.26, 3.61, 18.67], [8.37, 4.83, 19.54], [10.49, 6.06, 20.41], [6.29, 3.63, 21.2], [8.41, 4.86, 22.17], [7.57, 9.23, 13.62]]}, "run_times": ["search for forms and paths on the learned potential PET-MAD (113 atoms): 467 s on 16 vCPUs (Intel Xeon).", "r²SCAN relaxations of forms, paths and saddles in the DFT code, 7 runs (113 to 129 atoms): 105 to 781 s each on 8 vCPUs (AMD EPYC, AMD EPYC 9755, Intel Xeon).", "search for forms and paths on the learned potential PET-MAD, 7 runs (113 to 129 atoms): 2 to 293 s each on 8 vCPUs (AMD EPYC, Intel Xeon).", "r²SCAN single point, with a search for lower electronic states, in the DFT code, 10 runs (112 to 433 atoms): 35 to 189 s each on one H100.", "PBEsol stresses of the perfect crystal, for its lattice, in the DFT code (2 atoms): 10 s on 16 vCPUs (AMD EPYC).", "PBEsol single point, with a search for lower electronic states, in the DFT code, 4 runs (113 to 129 atoms): 20 to 27 s each on one H100.", "RPBE stresses of the perfect crystal, for its lattice, in the DFT code (2 atoms): 8 s on 16 vCPUs (AMD EPYC).", "RPBE single point, with a search for lower electronic states, in the DFT code, 4 runs (113 to 129 atoms): 20 to 27 s each on one H100.", "PBEsol single point, with a search for lower electronic states, in the DFT code, 2 runs (112 to 128 atoms): 127 to 663 s each on 16 vCPUs (AMD EPYC, Intel Xeon).", "RPBE single point, with a search for lower electronic states, in the DFT code, 2 runs (112 to 128 atoms): 123 to 184 s each on 16 vCPUs (AMD EPYC).", "r²SCAN relaxation (129 atoms): 92 s on 8 vCPUs (AMD EPYC).", "r²SCAN relaxation (433 atoms): 25 s on one H100."]}